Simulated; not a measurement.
{"material": "Pnma SrV₂O₆(001) on P6₃/mmc InSe(0001)", "family": "junctions of semiconductors and insulators", "design": {"substrate": "InSe", "film": "SrV2O6", "fit": 1}, "method": "One abrupt interface between two stoichiometric slabs in vacuum, at 0 K, with the film strained to the substrate. Indices are on the axes of each space group's standard setting. Each crystal was relaxed beforehand in r²SCAN+rVV10 in VASP. The learned potential PET-MAD ranked its faces and endings, and with D3 chose the arrangement, and but for magnetic metals and some other magnets set the film's thinning and inner displacements and each slab's far face, which DFT holds as they are. r²SCAN+rVV10 in our DFT code (PAW, 480 eV, dipole correction) relaxed up to 6 Å on each side of the interface, and the same atoms of each slab alone, for up to three pairs of endings. The values are those of the pair with the highest work of separation less the cost of its two cuts, which is the potential's less what the bare slabs gain in DFT. Band edges are those of the unstrained bulk crystals in HSE06, plus any spin–orbit shift from r²SCAN in VASP, lined up by the atoms' potentials in each slab's middle, and followed to the interface along any field there.", "check_against_measurements": {"summary": "The valence offsets were compared with published measurements on 103 pairs, whatever face was measured, and the conduction offsets on 40, many of them derived from measured gaps. They were 0.91 and 0.93 eV off (root mean square). Half of the valence offsets were within 0.38 eV, but 19 missed by over 1 eV, and the worst by 3.9 eV. Sorted afterwards, those with a face that is said to be made neutral by a partly filled plane, or with a warning of a field, did no better than predicting no change, and those with a gap of over 6 eV were about 1.2 eV off. The work and the dipole are unchecked. About a fifth of the library was added after this comparison: most of its magnets, ordered alloys and semimetals, every crystal of over 24 atoms, and those with Pr, Nd or a noble gas.", "properties": {"valence offset": {"bar": "missed, with a mean error in a change of 0.92 eV, against a bar of 0.35 and 1.76 for predicting no change", "least_change_taken_as_resolved": "0.95 eV"}, "conduction offset": {"bar": "missed, with a mean error in a change of 0.70 eV, against a bar of 0.35 and 1.42 for predicting no change", "least_change_taken_as_resolved": "0.95 eV"}}}, "warnings": ["Only those faces of SrV₂O₆ that have small cells were tried, so it may have one of lower energy.", "Nothing tests how far the two crystals would react in time, or whether this interface could be grown. Other faces, endings or oxygen contents can give very different values."], "substrate": {"formula": "InSe", "space_group": "P6_3/mmc", "lattice_lengths_A": [4.026, 4.026, 16.911], "face": "(0001)", "cells_in_the_ending": 1, "outer_planes_before_relaxing": "Se, In at 1.3 Å", "on_the_relaxed_bare_face": "each element's outermost atom lies at a depth of 0.0 Å for Se and 1.3 Å for In", "hse06_gap_eV": 1.12, "r2scan_rvv10_gap_without_spin_orbit_coupling_eV": 0.81, "spin_orbit_coupling_included": true, "bare_ionisation_energy_eV": 5.69, "bare_electron_affinity_eV": 4.57}, "film": {"formula": "SrV2O6", "space_group": "Pnma", "lattice_lengths_A": [9.663, 3.646, 12.536], "face": "(001)", "cells_in_the_ending": 1, "outer_planes_before_relaxing": "O, VO₂ at 0.7 Å, SrVO at 1.2 Å, O at 2.4 Å", "on_the_relaxed_bare_face": "each element's outermost atom lies at a depth of 0.0 Å for O, 0.6 Å for V and 1.1 Å for Sr", "note": "The lattice lengths are the unstrained crystal's, and the bare levels the strained film's.", "hse06_gap_eV": 4.21, "r2scan_rvv10_gap_without_spin_orbit_coupling_eV": 2.97, "spin_orbit_coupling_included": true, "bare_ionisation_energy_eV": 8.11, "bare_electron_affinity_eV": 3.91}, "fit": "2 cells of SrV₂O₆(001) on 5 of InSe(0001), with [010] along [1-100], in 70.2 Å² and 168 atoms; the film is strained by +4.2% and −4.4% in the plane and +0.7% along its normal", "values": {"valence_offset_eV": -2.45, "conduction_offset_eV": 0.63, "work_of_separation_J_per_m2": 0.26, "shortest_distance_across_A": 3.07, "interface_dipole_eV": -0.03, "alignment": "straddling (type I), with the lower conduction edge in InSe and the higher valence edge in InSe"}, "standard_errors": {}, "definitions": {"valence_offset_eV": "The film's valence edge less the substrate's.", "conduction_offset_eV": "The film's conduction edge less the substrate's.", "work_of_separation_J_per_m2": "The energy to part the interface into two relaxed slabs, with the film still strained.", "shortest_distance_across_A": "The shortest distance between an atom of the substrate and one of the film.", "interface_dipole_eV": "How far joining raises the film's levels against the substrate's, from where a common vacuum level puts them."}, "search": ["the learned potential PET-MAD, with D3's dispersion, relaxed 32 placings, and has a work of separation of 0.25 J/m² for this one", "InSe ends, before relaxing and in one cell of its face, in Se, In at 1.3 Å", "SrV₂O₆ ends, before relaxing and in one cell of its face, in O, VO₂ at 0.7 Å, SrVO at 1.2 Å, O at 2.4 Å"], "other_endings": [], "bonding": "shortest distance across 3.07 Å (O–Se, the film's atom first); contacts within 1.17 times their covalent radii and 0.7 Å of both atoms' shortest: none", "structure": {"cell_A": [[0.0, 6.973, 0.0], [-10.064, -3.486, 0.0], [0.0, 0.0, 56.0]], "symbols": "Se In In Se Se In In Se Se In In Se Se In In Se Se In In Se Se In In Se Se In In Se Se In In Se Se In In Se Se In In Se Se In In Se Se In In Se Se In In Se Se In In Se Se In In Se O O V O O Sr V O O O O V Sr O O V O O O O V O O Sr V O O O O V Sr O O V O O O O V O O Sr V O O O O V Sr O O V O O O O V O O Sr V O O O O V Sr O O V O O O O V O O Sr V O O O O V Sr O O V O O O O V O O Sr V O O O O V Sr O O V O O", "substrate_atoms": 60, "positions_from_the_learned_potential_A": [[-8.04, 2.33, 6.65], [-6.03, 1.17, 7.92], [-6.04, 1.16, 10.72], [-8.05, 2.32, 11.99], [-6.04, 1.16, 15.11], [-8.05, 2.32, 16.38], [-8.05, 2.32, 19.17], [-6.04, 1.16, 20.44], [-8.05, 2.32, 23.57], [-6.04, 1.16, 24.84], [-6.04, 1.16, 27.64], [-8.05, 2.31, 28.92], [-4.02, 2.33, 6.65], [-2.01, 1.17, 7.92], [-2.01, 1.16, 10.72], [-4.03, 2.32, 11.99], [-2.01, 1.16, 15.11], [-4.03, 2.32, 16.38], [-4.03, 2.32, 19.17], [-2.01, 1.16, 20.44], [-4.03, 2.32, 23.57], [-2.01, 1.16, 24.83], [-2.04, 1.19, 27.61], [-4.04, 2.33, 28.87], [-6.03, -1.16, 6.65], [-4.02, 4.66, 7.92], [-4.03, 4.65, 10.72], [-6.04, -1.16, 11.99], [-4.03, 4.65, 15.11], [-6.04, -1.16, 16.38], [-6.04, -1.16, 19.17], [-4.03, 4.65, 20.44], [-6.04, -1.16, 23.57], [-4.03, 4.65, 24.85], [-4.05, 4.64, 27.64], [-6.07, -1.16, 28.94], [-10.06, -1.16, 6.65], [-8.05, -2.32, 7.92], [-8.05, -2.32, 10.72], [0.0, 2.32, 11.99], [-8.05, -2.32, 15.11], [0.0, 2.32, 16.38], [0.0, 2.32, 19.17], [-8.05, -2.32, 20.44], [0.0, 2.32, 23.57], [-8.05, -2.33, 24.84], [-8.07, -2.32, 27.65], [-0.02, 2.33, 28.89], [-2.01, 5.82, 6.65], [-10.06, 1.17, 7.92], [0.0, 4.65, 10.72], [-2.01, 5.81, 11.99], [0.0, 4.65, 15.11], [-2.01, 5.81, 16.38], [-2.01, 5.81, 19.17], [0.0, 4.65, 20.44], [-2.01, 5.81, 23.57], [-10.06, 1.16, 24.83], [-10.06, 1.15, 27.63], [-2.02, 5.82, 28.82], [-9.38, -2.76, 49.35], [-7.2, -1.01, 49.14], [-7.83, 4.21, 48.78], [-5.55, 4.22, 48.85], [-3.49, 2.48, 48.67], [-1.62, 0.74, 48.25], [-5.17, 2.48, 48.36], [-7.98, -2.75, 47.16], [-0.55, 2.48, 46.78], [-5.46, -1.01, 46.74], [-3.02, 0.75, 46.27], [-0.17, 2.48, 45.17], [-6.57, 4.21, 45.16], [-8.6, -1.01, 44.98], [-0.58, 0.74, 44.66], [-2.72, 0.75, 44.69], [-2.19, 2.49, 44.36], [-4.23, 0.76, 43.92], [-6.41, -1.05, 43.25], [-8.44, -2.77, 42.77], [-7.9, -1.01, 42.44], [-10.03, -1.03, 42.49], [-2.02, 0.78, 42.22], [-4.02, 2.48, 42.06], [-0.38, 0.7, 41.97], [-7.61, -1.04, 40.85], [-5.1, 0.71, 40.51], [-0.07, 0.71, 40.34], [-2.58, 2.44, 40.01], [-5.42, 4.19, 38.88], [-9.04, -1.01, 38.79], [-7.06, 4.26, 38.64], [-5.0, 2.46, 38.37], [-2.87, 2.47, 38.42], [-3.41, 0.72, 38.09], [-1.38, 2.44, 37.61], [-9.26, -2.73, 36.94], [-7.22, -1.0, 36.49], [-7.76, 4.23, 36.15], [-5.62, 4.23, 36.18], [-3.58, 2.47, 35.9], [-1.54, 0.72, 35.74], [-5.22, 2.48, 35.67], [-8.06, -2.74, 34.57], [-0.42, 2.47, 34.12], [-5.59, -1.01, 34.05], [-2.97, 0.8, 33.75], [-0.14, 2.46, 32.5], [-6.65, 4.22, 32.58], [-8.53, -1.02, 32.18], [-0.54, 0.71, 32.03], [-2.79, 0.73, 32.15], [-2.16, 2.46, 31.71], [-4.33, 0.7, 31.52], [-9.38, 0.73, 49.35], [-7.2, 2.47, 49.14], [-7.83, 0.73, 48.78], [-5.55, 0.73, 48.85], [-3.49, -1.01, 48.67], [-1.62, 4.22, 48.25], [-5.17, -1.01, 48.36], [-7.98, 0.73, 47.16], [-0.55, 5.97, 46.78], [-5.46, 2.47, 46.74], [-3.02, 4.23, 46.27], [-0.17, 5.97, 45.17], [-6.57, 0.72, 45.16], [-8.6, 2.48, 44.98], [-0.58, 4.22, 44.66], [-2.72, 4.23, 44.69], [-2.19, 5.98, 44.36], [-4.23, 4.25, 43.92], [-6.41, 2.44, 43.25], [-8.44, 0.72, 42.77], [-7.9, 2.48, 42.44], [-10.03, 2.46, 42.49], [-2.02, 4.26, 42.22], [-4.02, -1.01, 42.06], [-0.38, 4.19, 41.97], [-7.61, 2.45, 40.85], [-5.1, 4.2, 40.51], [-0.07, 4.2, 40.34], [-2.58, 5.93, 40.01], [-5.42, 0.71, 38.88], [-9.04, 2.48, 38.79], [-7.06, 0.77, 38.64], [-5.0, -1.03, 38.37], [-2.87, 5.96, 38.42], [-3.41, 4.2, 38.09], [-1.38, 5.92, 37.61], [-9.26, 0.76, 36.94], [-7.22, 2.49, 36.48], [-7.76, 0.74, 36.15], [-5.62, 0.73, 36.18], [-3.57, -1.01, 35.86], [-1.55, 4.2, 35.74], [-5.21, -1.01, 35.67], [-8.05, 0.73, 34.57], [-0.44, 5.94, 34.18], [-5.59, 2.47, 34.05], [-2.98, 4.14, 33.74], [-0.15, 5.95, 32.56], [-6.66, 0.73, 32.57], [-8.54, 2.47, 32.25], [-0.54, 4.22, 32.01], [-2.79, 4.2, 32.13], [-2.17, 5.96, 31.86], [-4.32, 4.22, 31.49]], "relaxed_positions_A": [[-8.04, 2.33, 6.65], [-6.03, 1.17, 7.92], [-6.04, 1.16, 10.72], [-8.05, 2.32, 11.99], [-6.04, 1.16, 15.11], [-8.05, 2.32, 16.38], [-8.05, 2.32, 19.17], [-6.04, 1.16, 20.44], [-8.05, 2.32, 23.57], [-6.04, 1.16, 24.83], [-6.02, 1.16, 27.61], [-8.03, 2.33, 28.9], [-4.02, 2.33, 6.65], [-2.01, 1.17, 7.92], [-2.01, 1.16, 10.72], [-4.03, 2.32, 11.99], [-2.01, 1.16, 15.11], [-4.03, 2.32, 16.38], [-4.03, 2.32, 19.17], [-2.01, 1.16, 20.44], [-4.03, 2.32, 23.57], [-2.01, 1.16, 24.83], [-2.02, 1.18, 27.6], [-4.03, 2.33, 28.86], [-6.03, -1.16, 6.65], [-4.02, 4.66, 7.92], [-4.03, 4.65, 10.72], [-6.04, -1.16, 11.99], [-4.03, 4.65, 15.11], [-6.04, -1.16, 16.38], [-6.04, -1.16, 19.17], [-4.03, 4.65, 20.44], [-6.04, -1.16, 23.57], [-4.03, 4.65, 24.84], [-4.04, 4.65, 27.63], [-6.06, -1.15, 28.93], [-10.06, -1.16, 6.65], [-8.05, -2.32, 7.92], [-8.05, -2.32, 10.72], [0.0, 2.32, 11.99], [-8.05, -2.32, 15.11], [0.0, 2.32, 16.38], [0.0, 2.32, 19.17], [-8.05, -2.32, 20.44], [0.0, 2.32, 23.57], [-8.05, -2.32, 24.84], [-8.06, -2.31, 27.63], [-0.01, 2.33, 28.9], [-2.01, 5.82, 6.65], [-10.06, 1.17, 7.92], [0.0, 4.65, 10.72], [-2.01, 5.81, 11.99], [0.0, 4.65, 15.11], [-2.01, 5.81, 16.38], [-2.01, 5.81, 19.17], [0.0, 4.65, 20.44], [-2.01, 5.81, 23.57], [-10.06, 1.16, 24.83], [-10.05, 1.15, 27.62], [-2.0, 5.82, 28.82], [-9.39, -2.76, 49.35], [-7.2, -1.02, 49.14], [-7.84, 4.21, 48.78], [-5.56, 4.21, 48.85], [-3.5, 2.47, 48.67], [-1.63, 0.73, 48.25], [-5.18, 2.47, 48.36], [-7.98, -2.76, 47.16], [-0.56, 2.48, 46.78], [-5.47, -1.02, 46.74], [-3.03, 0.74, 46.27], [-0.18, 2.47, 45.17], [-6.58, 4.2, 45.16], [-8.6, -1.02, 44.98], [-0.59, 0.73, 44.66], [-2.73, 0.74, 44.69], [-2.2, 2.48, 44.36], [-4.24, 0.75, 43.92], [-6.42, -1.06, 43.25], [-8.45, -2.77, 42.77], [-7.91, -1.01, 42.44], [-10.04, -1.03, 42.49], [-2.03, 0.77, 42.22], [-4.02, 2.47, 42.06], [-0.39, 0.7, 41.97], [-7.61, -1.05, 40.85], [-5.1, 0.71, 40.51], [-0.07, 0.7, 40.34], [-2.59, 2.44, 40.01], [-5.42, 4.19, 38.88], [-9.05, -1.01, 38.79], [-7.07, 4.25, 38.64], [-5.01, 2.45, 38.37], [-2.88, 2.47, 38.42], [-3.42, 0.71, 38.09], [-1.39, 2.43, 37.61], [-9.27, -2.73, 36.94], [-7.24, -1.0, 36.49], [-7.77, 4.23, 36.15], [-5.63, 4.22, 36.18], [-3.58, 2.47, 35.9], [-1.53, 0.71, 35.73], [-5.22, 2.47, 35.67], [-8.06, -2.74, 34.57], [-0.41, 2.47, 34.14], [-5.58, -1.01, 34.05], [-2.98, 0.79, 33.77], [-0.14, 2.46, 32.51], [-6.66, 4.22, 32.56], [-8.53, -1.02, 32.2], [-0.53, 0.71, 32.04], [-2.8, 0.73, 32.16], [-2.16, 2.46, 31.74], [-4.34, 0.7, 31.54], [-9.39, 0.72, 49.35], [-7.2, 2.46, 49.14], [-7.84, 0.72, 48.78], [-5.56, 0.72, 48.85], [-3.5, -1.02, 48.67], [-1.63, 4.22, 48.25], [-5.18, -1.02, 48.36], [-7.98, 0.72, 47.16], [-0.56, 5.96, 46.78], [-5.47, 2.47, 46.74], [-3.03, 4.22, 46.27], [-0.18, 5.96, 45.17], [-6.58, 0.71, 45.16], [-8.6, 2.47, 44.98], [-0.59, 4.22, 44.66], [-2.73, 4.23, 44.69], [-2.2, 5.97, 44.36], [-4.24, 4.24, 43.92], [-6.42, 2.43, 43.25], [-8.45, 0.71, 42.77], [-7.91, 2.47, 42.44], [-10.04, 2.45, 42.49], [-2.03, 4.26, 42.22], [-4.02, -1.01, 42.06], [-0.39, 4.18, 41.97], [-7.61, 2.44, 40.85], [-5.1, 4.19, 40.51], [-0.07, 4.19, 40.34], [-2.59, 5.92, 40.01], [-5.42, 0.7, 38.88], [-9.05, 2.47, 38.79], [-7.07, 0.76, 38.64], [-5.01, -1.03, 38.37], [-2.88, 5.95, 38.42], [-3.42, 4.2, 38.09], [-1.39, 5.92, 37.61], [-9.27, 0.75, 36.94], [-7.24, 2.48, 36.47], [-7.77, 0.74, 36.15], [-5.63, 0.73, 36.19], [-3.57, -1.02, 35.87], [-1.54, 4.19, 35.73], [-5.21, -1.01, 35.67], [-8.06, 0.72, 34.57], [-0.42, 5.94, 34.2], [-5.58, 2.47, 34.05], [-2.98, 4.14, 33.75], [-0.14, 5.95, 32.57], [-6.68, 0.72, 32.56], [-8.54, 2.47, 32.28], [-0.53, 4.22, 32.03], [-2.8, 4.2, 32.15], [-2.18, 5.95, 31.88], [-4.33, 4.22, 31.51]], "largest_force_eV_per_A": 0.041}, "notes_on_the_results": {"warnings": ["In the slab of SrV₂O₆, the elements' potentials have shifted from the bulk's by amounts that differ by 0.26 eV, and their mean places its edges."]}, "run_times": ["structure search with the learned potential PET-MAD and D3 (168 atoms): 308 s on 16 vCPUs (AMD EPYC).", "r²SCAN+rVV10 potentials and edges of a bulk crystal in our DFT code, 2 runs (8 to 36 atoms): 8 to 26 s each on 16 vCPUs (Intel Xeon).", "HSE06 band edges of a bulk crystal in our DFT code (8 atoms): 14 s on 16 vCPUs (Intel Xeon).", "HSE06 band edges of a bulk crystal in our DFT code (36 atoms): 17 s on 60 vCPUs (AMD EPYC).", "r²SCAN+rVV10 relaxation of a slab in our DFT code, 3 runs (60 to 168 atoms): 69 to 1,646 s each on 16 vCPUs (AMD EPYC, Intel Xeon).", "r²SCAN+rVV10 single point of a slab in our DFT code, 3 runs (60 to 168 atoms): 48 to 352 s each on 16 vCPUs (AMD EPYC, Intel Xeon)."]}